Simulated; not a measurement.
{"material": "Fm-3m MgSe(100) on F-43m GaSb(100)", "family": "junctions of semiconductors and insulators", "design": {"substrate": "GaSb", "film": "MgSe", "fit": 1}, "method": "One abrupt interface between two stoichiometric slabs in vacuum, at 0 K, with the film strained to the substrate. Indices are on the axes of each space group's standard setting. Each crystal was relaxed beforehand in r²SCAN+rVV10 in VASP. The learned potential PET-MAD ranked its faces and endings, and with D3 chose the arrangement, and but for magnetic metals and some other magnets set the film's thinning and inner displacements and each slab's far face, which DFT holds as they are. r²SCAN+rVV10 in our DFT code (PAW, 480 eV, dipole correction) relaxed up to 6 Å on each side of the interface, and the same atoms of each slab alone, for up to three pairs of endings. The values are those of the pair with the highest work of separation less the cost of its two cuts, which is the potential's less what the bare slabs gain in DFT. Band edges are those of the unstrained bulk crystals in HSE06, plus any spin–orbit shift from r²SCAN in VASP, lined up by the atoms' potentials in each slab's middle, and followed to the interface along any field there.", "check_against_measurements": {"summary": "The valence offsets were compared with published measurements on 103 pairs, whatever face was measured, and the conduction offsets on 40, many of them derived from measured gaps. They were 0.91 and 0.93 eV off (root mean square). Half of the valence offsets were within 0.38 eV, but 19 missed by over 1 eV, and the worst by 3.9 eV. Sorted afterwards, those with a face that is said to be made neutral by a partly filled plane, or with a warning of a field, did no better than predicting no change, and those with a gap of over 6 eV were about 1.2 eV off. The work and the dipole are unchecked. About a fifth of the library was added after this comparison: most of its magnets, ordered alloys and semimetals, every crystal of over 24 atoms, and those with Pr, Nd or a noble gas.", "properties": {"valence offset": {"bar": "missed, with a mean error in a change of 0.92 eV, against a bar of 0.35 and 1.76 for predicting no change", "least_change_taken_as_resolved": "0.95 eV"}, "conduction offset": {"bar": "missed, with a mean error in a change of 0.70 eV, against a bar of 0.35 and 1.42 for predicting no change", "least_change_taken_as_resolved": "0.95 eV"}}}, "known_limit": "Our DFT code often warns that a k-mesh, which is shifted off Γ, lacks the crystal's symmetry. For 107 bulk crystals with that warning, the HSE06 gaps were within 0.1 eV of VASP's. Its effect on the slabs is untested.", "warnings": ["Nothing tests how far the two crystals would react in time, or whether this interface could be grown. Other faces, endings or oxygen contents can give very different values."], "caution": "Some of these results are doubtful; see the notes after them.", "substrate": {"formula": "GaSb", "space_group": "F-43m", "lattice_lengths_A": [6.11, 6.11, 6.11], "face": "(100)", "cells_in_the_ending": 2, "outer_planes_before_relaxing": "Ga, Sb₂ at 1.5 Å", "on_the_relaxed_bare_face": "each element's outermost atom lies at a depth of 0.0 Å for Ga and 0.1 Å for Sb", "hse06_gap_eV": 0.61, "r2scan_rvv10_gap_without_spin_orbit_coupling_eV": 0.49, "spin_orbit_coupling_included": true, "bare_ionisation_energy_eV": 4.34, "bare_electron_affinity_eV": 3.73}, "film": {"formula": "MgSe", "space_group": "Fm-3m", "lattice_lengths_A": [5.451, 5.451, 5.451], "face": "(100)", "cells_in_the_ending": 1, "outer_planes_before_relaxing": "MgSe, MgSe at 2.7 Å", "on_the_relaxed_bare_face": "each element's outermost atom lies at a depth of 0.0 Å for Se and 0.2 Å for Mg", "note": "The lattice lengths are the unstrained crystal's, and the bare levels the strained film's.", "hse06_gap_eV": 2.54, "r2scan_rvv10_gap_without_spin_orbit_coupling_eV": 2.47, "spin_orbit_coupling_included": true, "bare_ionisation_energy_eV": 5.5, "bare_electron_affinity_eV": 2.96}, "fit": "5 cells of MgSe(100) on 4 of GaSb(100), with [031] along [01-1], in 74.7 Å² and 134 atoms; the film is strained by +0.2% and +0.2% in the plane and +0.1% along its normal", "values": {"valence_offset_eV": -1.92, "conduction_offset_eV": 0.0, "work_of_separation_J_per_m2": 0.37, "shortest_distance_across_A": 2.68, "interface_dipole_eV": -0.76, "alignment": "between types I and II, as the two conduction edges are nearly level"}, "standard_errors": {}, "definitions": {"valence_offset_eV": "The film's valence edge less the substrate's.", "conduction_offset_eV": "The film's conduction edge less the substrate's.", "work_of_separation_J_per_m2": "The energy to part the interface into two relaxed slabs, with the film still strained.", "shortest_distance_across_A": "The shortest distance between an atom of the substrate and one of the film.", "interface_dipole_eV": "How far joining raises the film's levels against the substrate's, from where a common vacuum level puts them."}, "search": ["the learned potential PET-MAD, with D3's dispersion, relaxed 32 placings of 2 pairs of endings, and has a work of separation of 0.42 J/m² for this one", "GaSb(100) is made neutral by a partly filled outer plane, and ends, before relaxing and in 2 cells of its face, in Ga, Sb₂ at 1.5 Å", "MgSe ends, before relaxing and in one cell of its face, in MgSe, MgSe at 2.7 Å"], "other_endings": ["in the same DFT with GaSb ending in Sb, Ga₂ at 1.5 Å, which ranks 0.31 J/m² behind: valence offset −1.43 eV, conduction offset +0.49 eV, dipole −0.97 eV and work of separation 0.32 J/m², with a bare ionisation energy of 5.03 eV for GaSb and Se–Sb nearest across (its joined cell's furthest atom, of Sb, moved 1.03 Å; less sure, for states deep in a bare slab's gap)"], "bonding": "shortest distance across 2.68 Å (Se–Ga, the film's atom first); contacts within 1.17 times their covalent radii and 0.7 Å of both atoms' shortest: Se–Ga 2.7 per nm² at 2.68–2.69 Å, Mg–Sb 2.7 per nm² at 3.09 Å", "structure": {"cell_A": [[0.0, 8.64, 0.0], [-8.64, 0.0, 0.0], [0.0, 0.0, 56.0]], "symbols": "Ga Sb Sb Ga Ga Sb Sb Ga Ga Sb Sb Ga Ga Sb Sb Ga Ga Sb Sb Ga Ga Sb Sb Ga Ga Sb Sb Ga Ga Sb Sb Ga Ga Sb Sb Ga Ga Sb Sb Ga Ga Sb Sb Ga Ga Sb Sb Ga Ga Sb Sb Ga Ga Sb Sb Ga Ga Sb Sb Ga Ga Sb Sb Ga Mg Se Mg Se Mg Se Mg Se Mg Se Mg Se Mg Se Mg Se Mg Se Mg Se Mg Se Mg Se Mg Se Mg Se Mg Se Mg Se Mg Se Mg Se Mg Se Mg Se Mg Se Mg Se Mg Se Mg Se Mg Se Mg Se Mg Se Mg Se Mg Se Mg Se Mg Se Mg Se Mg Se Mg Se Mg Se", "substrate_atoms": 64, "positions_from_the_learned_potential_A": [[-4.31, 4.32, 7.27], [-6.8, 4.32, 7.39], [-1.82, 4.32, 7.38], [-2.16, 6.48, 8.99], [-2.16, 2.16, 8.99], [-8.64, 2.15, 10.56], [-0.0, 6.49, 10.56], [-0.0, 0.0, 12.08], [-0.0, 4.32, 12.08], [-6.48, 4.32, 13.61], [-2.16, 4.32, 13.61], [-6.48, 2.16, 15.14], [-6.48, 6.48, 15.14], [-0.0, 2.16, 16.66], [-0.0, 6.48, 16.66], [-4.32, 4.32, 18.19], [0.0, 4.32, 18.19], [-6.48, 4.32, 19.72], [-2.16, 4.32, 19.72], [-6.48, 2.16, 21.25], [-2.16, 2.16, 21.25], [0.0, 2.16, 22.77], [-0.0, 6.48, 22.77], [-4.32, 4.32, 24.3], [0.0, 4.32, 24.3], [-6.49, 4.29, 25.79], [-2.14, 4.3, 25.84], [-2.16, 6.48, 27.37], [-2.16, 2.16, 27.45], [-8.62, 1.75, 28.99], [-8.59, 6.72, 28.87], [-8.29, 4.24, 29.6], [-8.63, 8.64, 7.27], [-2.48, 0.0, 7.39], [-6.14, 8.64, 7.38], [-6.48, 2.16, 8.99], [-6.48, 6.48, 8.99], [-4.32, 6.47, 10.56], [-4.32, 2.17, 10.56], [-4.32, 4.32, 12.08], [-4.32, 0.0, 12.08], [-2.16, 0.0, 13.61], [-6.48, 0.0, 13.61], [-2.16, 6.48, 15.14], [-2.16, 2.16, 15.14], [-4.32, 6.48, 16.66], [-4.32, 2.16, 16.66], [0.0, 0.0, 18.19], [-4.32, 0.0, 18.19], [-2.16, 8.64, 19.72], [-6.48, 0.0, 19.72], [-2.16, 6.48, 21.25], [-6.48, 6.48, 21.25], [-4.32, 6.48, 22.77], [-4.32, 2.16, 22.77], [0.0, 0.0, 24.3], [-4.32, 0.0, 24.3], [-2.18, 0.02, 25.84], [-6.47, 0.02, 25.79], [-6.49, 2.16, 27.4], [-6.47, 6.48, 27.27], [-4.36, 6.23, 28.86], [-4.36, 2.56, 28.99], [-4.68, 0.06, 29.6], [-3.04, 8.2, 48.52], [-3.9, 5.6, 48.73], [-3.9, 5.61, 46.0], [-3.04, 8.2, 45.9], [-3.04, 8.2, 43.21], [-3.91, 5.61, 43.21], [-3.91, 5.61, 40.48], [-3.04, 8.2, 40.48], [-3.04, 8.2, 37.75], [-3.91, 5.61, 37.75], [-3.92, 5.57, 35.04], [-3.09, 8.22, 35.09], [-6.5, 6.48, 32.43], [-3.89, 5.62, 32.37], [-8.22, 1.29, 48.52], [-0.45, 7.33, 48.73], [-0.45, 7.34, 46.0], [-8.23, 1.29, 45.9], [-8.23, 1.29, 43.21], [-0.45, 7.34, 43.21], [-0.45, 7.34, 40.48], [-8.23, 1.29, 40.48], [-8.23, 1.29, 37.75], [-0.45, 7.34, 37.75], [-0.44, 7.37, 35.04], [-8.17, 1.31, 34.89], [-2.97, 8.16, 32.53], [-0.47, 7.32, 32.37], [-1.31, 4.74, 48.52], [-2.17, 2.15, 48.73], [-2.18, 2.15, 46.0], [-1.32, 4.74, 45.9], [-1.32, 4.75, 43.21], [-2.18, 2.15, 43.21], [-2.18, 2.15, 40.48], [-1.32, 4.75, 40.48], [-1.32, 4.75, 37.75], [-2.18, 2.15, 37.75], [-2.18, 2.15, 34.99], [-1.27, 4.72, 35.09], [-4.66, 3.07, 32.09], [-2.18, 2.15, 32.28], [-6.49, 6.47, 48.52], [-7.36, 3.87, 48.73], [-7.36, 3.88, 46.0], [-6.5, 6.47, 45.9], [-6.5, 6.47, 43.21], [-7.36, 3.88, 43.21], [-7.36, 3.88, 40.48], [-6.5, 6.47, 40.48], [-6.5, 6.47, 37.75], [-7.36, 3.88, 37.75], [-7.35, 3.86, 35.11], [-6.5, 6.47, 35.04], [-1.39, 4.79, 32.53], [-7.38, 3.98, 31.98], [-4.76, 3.01, 48.52], [-5.63, 0.42, 48.73], [-5.63, 0.43, 46.0], [-4.77, 3.01, 45.9], [-4.77, 3.02, 43.21], [-5.64, 0.42, 43.21], [-5.64, 0.42, 40.48], [-4.77, 3.02, 40.48], [-4.77, 3.02, 37.75], [-5.64, 0.42, 37.75], [-5.65, 0.44, 35.11], [-4.83, 2.99, 34.89], [-8.33, 1.25, 32.09], [-5.61, 0.32, 31.96]], "relaxed_positions_A": [[-4.31, 4.32, 7.27], [-6.8, 4.32, 7.39], [-1.82, 4.32, 7.38], [-2.16, 6.48, 8.99], [-2.16, 2.16, 8.99], [-8.64, 2.15, 10.56], [-0.0, 6.49, 10.56], [0.0, 0.0, 12.08], [0.0, 4.32, 12.08], [-6.48, 4.32, 13.61], [-2.16, 4.32, 13.61], [-6.48, 2.16, 15.14], [-6.48, 6.48, 15.14], [0.0, 2.16, 16.66], [0.0, 6.48, 16.66], [-4.32, 4.32, 18.19], [0.0, 4.32, 18.19], [-6.48, 4.32, 19.72], [-2.16, 4.32, 19.72], [-6.48, 2.16, 21.25], [-2.16, 2.16, 21.25], [0.0, 2.16, 22.77], [0.0, 6.48, 22.77], [-4.32, 4.32, 24.3], [0.0, 4.32, 24.3], [-6.5, 4.29, 25.81], [-2.14, 4.31, 25.86], [-2.16, 6.48, 27.39], [-2.16, 2.16, 27.45], [-8.61, 1.75, 29.01], [-8.58, 6.79, 28.92], [-8.3, 4.28, 29.56], [-8.63, 8.64, 7.27], [-2.48, 0.0, 7.39], [-6.14, 8.64, 7.38], [-6.48, 2.16, 8.99], [-6.48, 6.48, 8.99], [-4.32, 6.47, 10.56], [-4.32, 2.17, 10.56], [-4.32, 4.32, 12.08], [-4.32, 0.0, 12.08], [-2.16, 0.0, 13.61], [-6.48, 0.0, 13.61], [-2.16, 6.48, 15.14], [-2.16, 2.16, 15.14], [-4.32, 6.48, 16.66], [-4.32, 2.16, 16.66], [0.0, 0.0, 18.19], [-4.32, 0.0, 18.19], [-2.16, 8.64, 19.72], [-6.48, 0.0, 19.72], [-2.16, 6.48, 21.25], [-6.48, 6.48, 21.25], [-4.32, 6.48, 22.77], [-4.32, 2.16, 22.77], [0.0, 0.0, 24.3], [-4.32, 0.0, 24.3], [-2.18, 0.01, 25.86], [-6.47, 0.02, 25.81], [-6.48, 2.16, 27.39], [-6.48, 6.48, 27.28], [-4.38, 6.17, 28.92], [-4.36, 2.56, 29.02], [-4.67, 0.03, 29.56], [-3.03, 8.2, 48.55], [-3.9, 5.6, 48.76], [-3.9, 5.61, 46.02], [-3.04, 8.2, 45.92], [-3.04, 8.2, 43.23], [-3.9, 5.61, 43.23], [-3.9, 5.61, 40.51], [-3.04, 8.2, 40.51], [-3.04, 8.2, 37.78], [-3.9, 5.61, 37.78], [-3.91, 5.57, 35.05], [-3.08, 8.22, 35.13], [-6.5, 6.47, 32.42], [-3.88, 5.62, 32.43], [-8.22, 1.29, 48.55], [-0.44, 7.33, 48.76], [-0.44, 7.34, 46.02], [-8.22, 1.29, 45.92], [-8.22, 1.29, 43.23], [-0.45, 7.34, 43.23], [-0.45, 7.34, 40.51], [-8.22, 1.29, 40.51], [-8.22, 1.29, 37.78], [-0.45, 7.34, 37.78], [-0.44, 7.38, 35.05], [-8.18, 1.32, 34.96], [-2.98, 8.17, 32.54], [-0.48, 7.33, 32.43], [-1.3, 4.74, 48.55], [-2.17, 2.15, 48.76], [-2.17, 2.15, 46.02], [-1.31, 4.74, 45.92], [-1.31, 4.74, 43.23], [-2.18, 2.15, 43.23], [-2.18, 2.15, 40.51], [-1.31, 4.74, 40.51], [-1.31, 4.74, 37.78], [-2.18, 2.15, 37.78], [-2.18, 2.15, 34.99], [-1.27, 4.73, 35.13], [-4.68, 3.06, 32.05], [-2.17, 2.15, 32.31], [-6.49, 6.47, 48.55], [-7.35, 3.87, 48.76], [-7.36, 3.88, 46.02], [-6.5, 6.47, 45.92], [-6.5, 6.47, 43.23], [-7.36, 3.88, 43.23], [-7.36, 3.88, 40.51], [-6.5, 6.47, 40.51], [-6.5, 6.47, 37.78], [-7.36, 3.88, 37.78], [-7.34, 3.87, 35.05], [-6.5, 6.47, 35.07], [-1.37, 4.78, 32.54], [-7.38, 3.98, 32.06], [-4.76, 3.01, 48.55], [-5.62, 0.42, 48.76], [-5.63, 0.42, 46.02], [-4.77, 3.01, 45.92], [-4.77, 3.02, 43.23], [-5.63, 0.42, 43.23], [-5.63, 0.42, 40.51], [-4.77, 3.02, 40.51], [-4.77, 3.02, 37.78], [-5.63, 0.42, 37.78], [-5.65, 0.44, 35.05], [-4.81, 2.99, 34.96], [-8.31, 1.25, 32.05], [-5.61, 0.33, 32.05]], "largest_force_eV_per_A": 0.045}, "notes_on_the_results": {"warnings": ["GaSb's bare levels, and so the dipole, are those of its partly filled plane, and may be far from a real surface's. So may the line-up, where the crystals hardly bond.", "Alone, the slab of GaSb has rearranged, moving an atom of Ga by 1.3 Å, much as in the joined cell. Its bare levels are that slab's, and the work is measured against it."]}, "run_times": ["structure search with the learned potential PET-MAD and D3 (134 atoms): 219 s on 16 vCPUs (AMD EPYC).", "r²SCAN+rVV10 potentials and edges of a bulk crystal in our DFT code, 2 runs (2 atoms): 4 to 5 s each on 16 vCPUs (AMD EPYC).", "HSE06 band edges of a bulk crystal in our DFT code, 2 runs (2 atoms): 6 to 8 s each on 16 vCPUs (AMD EPYC).", "r²SCAN+rVV10 relaxation of a slab in our DFT code, 5 runs (64 to 134 atoms): 49 to 627 s each on 16 vCPUs (AMD EPYC, Intel Xeon).", "r²SCAN+rVV10 single point of a slab in our DFT code, 5 runs (64 to 134 atoms): 61 to 588 s each on 16 vCPUs (AMD EPYC, Intel Xeon)."]}